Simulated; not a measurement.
{"reaction": "Rh(Me-amd)(CO)2 + SiH2Cl2 → RhH(Me-amd)(SiHCl2)(CO)2", "what": "Oxidative addition in the gas: the metal inserts into the Si–H bond of SiH2Cl2.", "abbreviations": {"Me-amd": "N,N'-dimethylacetamidinate, C4H9N2"}, "about": "One reaction of two uncharged molecules in the gas. The first is a precursor for atomic layer or chemical vapour deposition, a fragment of one or the product of its earlier exchanges, and the other a co-reactant, etchant, by-product or radical that it may meet. Such reactions run where doses overlap, and are only analogues of those on a surface. The reaction was listed by rule, so the same pair may react faster in another way, and its molecules may never have been made. Each is taken as a monomer, though some, such as BH3 and many of Al's, dimerise. Formulas show which atoms are joined, and no multiple bonds.", "method": {"program": "PySCF 2.15.1, in Gaussian basis sets with density fitting. Elements beyond Kr have scalar-relativistic core potentials, and lighter ones no relativity.", "search": "The learned potential OrbMol-v2 searched each molecule's shapes, conformers and spins. It sought the path from random guesses with the bonds half made, and by drawing the free molecules together, and followed each saddle down on both sides. Isomers of one complex are taken to interconvert freely.", "structures": "The lowest few forms of each molecule and the lowest path's saddles were relaxed in ωB97X-D3(BJ), in def2-TZVP with def2-SVP on C and H. So were that path's intermediates, and the reactants' complex and the deepest one where the potential binds them by over 34 kJ/mol, in one whole spin. That functional also gave the harmonic vibrations (by finite differences), the dipoles, the Mayer bond orders and the Hirshfeld charges, whose free atoms are spherical, spin-restricted Hartree–Fock ones.", "energies": "Single points on those structures in def2-TZVPD, with no counterpoise correction. ωB97M-V is the main method, and each molecule has the spin that is lowest in it. Open shells are unrestricted, and so is a singlet saddle, pair's complex or molecule with a partly filled d shell, where ωB97X-D3(BJ) finds that lower. Those states were tested for stability only in that functional, from which the others start. The d⁰ molecules of Cr, Ru and Os were tested too, unless a doubt says otherwise, but are taken as open shells only where all four functionals prefer that by 8 kJ/mol or more, since exact exchange favours it. Other singlet molecules are restricted and untested. r²SCAN has no exact exchange, and usually puts barriers too low. Spin–orbit coupling is left out, but for the levels of free O, OH and halogen atoms, which are from separate first-order PBE0 runs in our DFT code.", "thermal_terms": "Ideal gases at 1 bar, of rigid rotors with unscaled harmonic vibrations, each in one conformer. The entropy of modes under about 100 cm⁻¹ is damped by Grimme's formula. All the methods share these terms.", "rates": "Transition-state theory from the free reactants over each saddle, with Eckart's tunnelling. That is in series with their meeting, as hard spheres 5 Å across, and with the products' parting, by detailed balance with such a meeting (or for a single product, with its falling apart at kT/h). They're forward rates, in the limit of high pressure, with any complex in a steady state. An error of 10 kJ/mol changes one eightfold at 300 °C. The shared entropies' error can be tenfold too, and isn't in the spread."}, "known_errors": ["Against measurements on small molecules, ωB97M-V missed three of our five marks. Its reaction enthalpies are off by 7 kJ/mol on average (8%) in 27 cases with no transition metal, which passed, and by 20 (24%) in 14 with one, which missed. Its 16 rates of abstraction are off threefold on average, which passed. Its 12 other rates are off twentyfold, and their changes between like cases by 106%, which missed. The worst are its only two of transition metals: Ti(NMe2)4 with NH3 is ten million times too slow, for no known reason, and Fe(CO)4 with H2, which changes spin, 20,000 times too fast. Its 20 activation energies are off by 7 kJ/mol (42%), which missed. In that order CCSD(T), which lacks that Ti case, is off by 6%, 16%, elevenfold, eightfold and 21%. Four more cases have no calculated rate. Nearly all the rates are of silanes and germanes, and none is of Mo, W, Ru, Rh or Ir, nor of an exchange between centres, a silylation, an addition to an oxo or a transfer of O.", "In 47 random cases with a rate, most of them small, a separate search from other random starts gave one over ten times higher in 1 (2%), by 300,000 times, and over ten times lower in 2.", "DFT refines only the potential's lowest saddle for a stage, unless that fails. "], "molecules": {"Rh(Me-amd)(CO)2": {"spin": "singlet", "charges_e": ["Rh +0.22"], "dipole_D": 3.68, "symmetry_number": 1}, "SiH2Cl2": {"spin": "singlet", "reacting_bonds": ["Si–H 1.47 Å, order 0.94"], "charges_e": ["Si +0.35"], "dipole_D": 1.23, "symmetry_number": 2}, "RhH(Me-amd)(SiHCl2)(CO)2": {"spin": "singlet", "reacting_bonds": ["Rh–Si 2.29 Å, order 0.86", "Rh–H 1.57 Å, order 0.82"], "charges_e": ["Rh +0.27"], "dipole_D": 5.56, "symmetry_number": 1}}, "the_parted_bond_in_the_product": "Si–H 2.48 Å, order 0.08", "reaction_enthalpy_at_298_K_kJ_mol": {"ωB97M-V": -43.9, "PW6B95-D3(BJ)": -28.7, "PBE0-D3(BJ)": -36.4, "r²SCAN-D4": -36.1, "range": "15.2 kJ/mol, 42% of their mean size", "signs": "agree"}, "of_which_zero_point_kJ_mol": 2.9, "reaction_entropy_at_298_K_J_mol_K": -173.9, "ωB97M-V_reaction_free_energy_at_1_bar_kJ_mol": {"100 °C": 21.9, "200 °C": 40.2, "300 °C": 58.5, "400 °C": 76.7}, "paths": [{"whole_spin": "singlet", "tries": 176, "path": "The lowest found. A lower one may exist.", "stages": [{"saddle_between": "the reactants' complex and the product, by descents on the potential, whose saddle is like this one", "imaginary_mode_cm-1": "136i", "enthalpy_over_the_free_reactants_at_298_K_kJ_mol": {"ωB97M-V": 30.1, "PW6B95-D3(BJ)": 33.9, "PBE0-D3(BJ)": 26.7, "r²SCAN-D4": 27.9, "range": "7.2 kJ/mol, 24% of their mean size", "signs": "agree"}, "of_which_zero_point_kJ_mol": 0.7, "entropy_at_298_K_J_mol_K": -180.3, "parting": ["Si–H 1.61 Å, order 0.63"], "forming": ["Rh–Si 2.57 Å, order 0.39", "Rh–H 1.73 Å, order 0.35"], "charge_on_the_first_reactants_atoms_e": 0.14, "structure_Å": "Rh 0.00 0.00 0.00; C -2.12 1.60 -1.85; H -2.96 1.80 -1.15; H -2.55 1.50 -2.86; H -1.46 2.48 -1.85; N -1.36 0.43 -1.48; C -1.77 -0.82 -1.65; C -2.99 -1.20 -2.45; H -3.89 -0.79 -1.96; H -3.10 -2.28 -2.53; H -2.93 -0.76 -3.46; N -0.96 -1.66 -1.03; C -1.14 -3.08 -0.92; H -1.93 -3.34 -0.19; H -1.39 -3.55 -1.89; H -0.20 -3.54 -0.57; C 1.10 -0.80 1.31; O 1.75 -1.31 2.10; C -0.70 1.28 1.23; O -1.13 2.08 1.92; Cl 2.39 -2.28 -1.43; Si 1.51 -0.51 -2.02; H 0.52 -0.75 -3.08; H 1.35 0.62 -0.88; Cl 3.03 0.52 -2.98"}], "lowest_complexes_found": [{"what": "the reactants' complex", "enthalpy_over_the_free_reactants_at_298_K_kJ_mol": {"ωB97M-V": -29.6, "PW6B95-D3(BJ)": -28.0, "PBE0-D3(BJ)": -26.9, "r²SCAN-D4": -22.8, "range": "6.8 kJ/mol, 25% of their mean size", "signs": "agree"}, "entropy_at_298_K_J_mol_K": -168.0, "parting": ["Si–H 1.47 Å, order 0.93"], "forming": ["Rh–Si 3.56 Å, order 0.03", "Rh–H 2.93 Å, order 0.00"], "charge_on_the_first_reactants_atoms_e": 0.13}]}], "rates": {"°C": [100, 200, 300, 400], "log10_rate_constant_cm3_per_molecule_and_s": {"ωB97M-V": [-20.1, -19.2, -18.5, -18.0], "PW6B95-D3(BJ)": [-20.7, -19.6, -18.9, -18.3], "PBE0-D3(BJ)": [-19.7, -18.8, -18.2, -17.8], "r²SCAN-D4": [-19.8, -18.9, -18.3, -17.9], "range": [1.0, 0.8, 0.7, 0.5]}, "ωB97M-V_log10_chance_per_collision": [-10.6, -9.6, -9.0, -8.6], "ωB97M-V_limited_at_300_°C_by": "a saddle", "ωB97M-V_tunnelling_factor_at_the_highest_saddle": [1.0, 1.0, 1.0, 1.0]}, "doubts": ["A single product has to lose its energy in collisions, so at a reactor's low pressure the rate can be far lower, or the product may fall apart in another way."], "run_times": ["search over shapes, conformers and spins, with the learned potential OrbMol-v2, 2 runs (5 to 20 atoms): 13 to 113 s each on 4 vCPUs (AMD EPYC, Intel Xeon).", "ωB97X-D3(BJ) relaxations and vibrations, and single points in four functionals, in PySCF, 2 runs (20 to 25 atoms): 1,319 to 10,230 s each on 16 vCPUs (AMD EPYC).", "ωB97X-D3(BJ) relaxations and vibrations, and single points in four functionals, in PySCF (5 atoms): 66 s on 4 vCPUs (AMD EPYC).", "search over shapes, conformers and spins, with the learned potential OrbMol-v2 (25 atoms): 186 s on 16 vCPUs (AMD EPYC).", "search for a reaction's path, with the learned potential OrbMol-v2, 2 runs (25 atoms): 958 to 1,287 s each on 16 vCPUs (AMD EPYC).", "ωB97X-D3(BJ) saddle search and vibrations, and single points in four functionals, in PySCF (25 atoms): 6,614 s on 16 vCPUs (Intel Xeon).", "ωB97X-D3(BJ) relaxation of a complex, its vibrations, and single points in four functionals, in PySCF (25 atoms): 6,227 s on 16 vCPUs (AMD EPYC)."]}